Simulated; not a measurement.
{"series": "Mg clusters on bare wurtzite ZnO(10-10)", "what_changes": "the number of atoms", "about": "These values are gathered from the members' own records, and the series may have further members that aren't given here. A pair of members is compared in the methods that have both. The methods disagree on it if two put it in opposite orders, each by more than any stated margin, and it's otherwise too close to tell if one is within that margin. Signs are counted likewise. A percentage is null where the mean size is within the margin. Agreement between methods doesn't show that they're right.", "quantities": [{"quantity": "binding of the last atom, against a lone adatom, in eV", "methods_and_checks": ["Slab DFT in our DFT code, on the lowest flat and heaped clusters that a search with learned potentials and DFT found. Each semilocal method relaxed those, and any hybrid's or VASP's values are single points. A positive binding is a gain. One that breaks or much stretches a bond of the slab counts as reacted, and is used only where no other was found, or where most clusters react. A cluster is heaped if an atom sits on top of others, or stands over 1.2 Å above one and clearly further from the slab, so an upright one counts. Any other is called flat, and can be tilted, puckered or even three-dimensional. Either may be a saddle. This method missed our own marks against measurements. In r²SCAN+rVV10, dimers' binding on metals had a median error of 47% (0.09 eV; always guessing the measured median gives 34%), too strong in 6 of 14, with the right sign in 10 of 11 changes over 0.1 eV. Lone atoms' binding, nearly all on metals, had a median error of 26% (0.53 eV; always guessing the measured median gives 15%), too strong in 21 of 26, with the right sign in 48 of 62 changes over 0.1 eV. Whether the flat cluster of six is the lower gave the observed wetting in 50 of 59 pairs, and wrongly said 'wets' in 9 and 'does not wet' in 0, while guessing that metals alone are wetted gets 50. No nitride, silica or passivated face was among these. The search can miss a form's lowest cluster, and the slab, its mesh or a sheet's cell can be too small. A search of twice the effort from another seed, on 25 random pairs whose surface mostly stays intact, ended over 0.1 eV lower for 8 of 129 structures and as much higher for 1 (by at most 1.2 eV, or 11% of that one's binding against free atoms). It found 6 forms that the first hadn't, and missed 3. With a denser mesh (and a metal one layer thicker) or a wider sheet, the binding per atom of 12 clusters of four against free atoms moved by at most 0.09 eV (2%). Heaped less flat moved by at most 0.11 eV (10% of its mean size), but for one case whose new search missed the lowest heap, by 2.0 eV."], "members": [{"member": "2 atoms", "note": "Its own record lists doubts.", "r²SCAN+rVV10": 0.18, "PBEsol": 0.26, "rev-vdW-DF2": 0.03, "HSE06+D3(BJ)": 0.04}, {"member": "3 atoms", "note": "A reacted structure lies 1.4 eV lower in r²SCAN+rVV10. Its own record lists doubts.", "r²SCAN+rVV10": -0.47, "PBEsol": -0.57, "rev-vdW-DF2": -0.62}, {"member": "4 atoms", "note": "Its flat form's atoms differ in height by 1.4 Å, so that form isn't a level layer. A reacted structure lies 1.2 eV lower in r²SCAN+rVV10. Its own record lists doubts.", "r²SCAN+rVV10": -0.23, "PBEsol": -0.49, "rev-vdW-DF2": -0.61}], "agreement": {"margin": 0.05, "all methods": {"on_each_member's_sign": {"agree": 2, "disagree": 0, "too_close_to_tell": 1}, "on_each_pair's_order": {"agree": 2, "disagree": 0, "too_close_to_tell": 1}}, "PBEsol against r²SCAN+rVV10": {"on_each_member's_sign": {"agree": 3, "disagree": 0}, "on_each_pair's_order": {"agree": 3, "disagree": 0}, "mean_difference": -0.0933, "mean_absolute_difference_as_percent_of_the_mean_size": 50.0, "mean_absolute_difference_in_changes_between_members_as_percent_of_their_mean_size": 52.3}, "rev-vdW-DF2 against r²SCAN+rVV10": {"on_each_member's_sign": {"agree": 2, "disagree": 0, "too_close_to_tell": 1}, "on_each_pair's_order": {"agree": 2, "disagree": 0, "too_close_to_tell": 1}, "mean_difference": -0.227, "mean_absolute_difference_as_percent_of_the_mean_size": 77.3, "mean_absolute_difference_in_changes_between_members_as_percent_of_their_mean_size": 35.4}}}, {"quantity": "energy per atom over the bulk metal, in eV", "methods_and_checks": ["Slab DFT in our DFT code, on the lowest flat and heaped clusters that a search with learned potentials and DFT found. Each semilocal method relaxed those, and any hybrid's or VASP's values are single points. A positive binding is a gain. One that breaks or much stretches a bond of the slab counts as reacted, and is used only where no other was found, or where most clusters react. A cluster is heaped if an atom sits on top of others, or stands over 1.2 Å above one and clearly further from the slab, so an upright one counts. Any other is called flat, and can be tilted, puckered or even three-dimensional. Either may be a saddle. This method missed our own marks against measurements. In r²SCAN+rVV10, dimers' binding on metals had a median error of 47% (0.09 eV; always guessing the measured median gives 34%), too strong in 6 of 14, with the right sign in 10 of 11 changes over 0.1 eV. Lone atoms' binding, nearly all on metals, had a median error of 26% (0.53 eV; always guessing the measured median gives 15%), too strong in 21 of 26, with the right sign in 48 of 62 changes over 0.1 eV. Whether the flat cluster of six is the lower gave the observed wetting in 50 of 59 pairs, and wrongly said 'wets' in 9 and 'does not wet' in 0, while guessing that metals alone are wetted gets 50. No nitride, silica or passivated face was among these. The search can miss a form's lowest cluster, and the slab, its mesh or a sheet's cell can be too small. A search of twice the effort from another seed, on 25 random pairs whose surface mostly stays intact, ended over 0.1 eV lower for 8 of 129 structures and as much higher for 1 (by at most 1.2 eV, or 11% of that one's binding against free atoms). It found 6 forms that the first hadn't, and missed 3. With a denser mesh (and a metal one layer thicker) or a wider sheet, the binding per atom of 12 clusters of four against free atoms moved by at most 0.09 eV (2%). Heaped less flat moved by at most 0.11 eV (10% of its mean size), but for one case whose new search missed the lowest heap, by 2.0 eV."], "members": [{"member": "2 atoms", "note": "Its own record lists doubts.", "r²SCAN+rVV10": -0.31, "PBEsol": -0.39, "rev-vdW-DF2": -0.6}, {"member": "3 atoms", "note": "A reacted structure lies 1.4 eV lower in r²SCAN+rVV10. Its own record lists doubts.", "r²SCAN+rVV10": -0.13, "PBEsol": -0.15, "rev-vdW-DF2": -0.39}, {"member": "4 atoms", "note": "Its flat form's atoms differ in height by 1.4 Å, so that form isn't a level layer. A reacted structure lies 1.2 eV lower in r²SCAN+rVV10. Its own record lists doubts.", "r²SCAN+rVV10": -0.09, "PBEsol": -0.06, "rev-vdW-DF2": -0.29}], "agreement": {"margin": 0.04, "all methods": {"on_each_member's_sign": {"agree": 3, "disagree": 0}, "on_each_pair's_order": {"agree": 2, "disagree": 0, "too_close_to_tell": 1}}, "PBEsol against r²SCAN+rVV10": {"on_each_member's_sign": {"agree": 3, "disagree": 0}, "on_each_pair's_order": {"agree": 2, "disagree": 0, "too_close_to_tell": 1}, "mean_difference": -0.0233, "mean_absolute_difference_as_percent_of_the_mean_size": 24.5, "mean_absolute_difference_in_changes_between_members_as_percent_of_their_mean_size": 50.0}, "rev-vdW-DF2 against r²SCAN+rVV10": {"on_each_member's_sign": {"agree": 3, "disagree": 0}, "on_each_pair's_order": {"agree": 2, "disagree": 0, "too_close_to_tell": 1}, "mean_difference": -0.25, "mean_absolute_difference_as_percent_of_the_mean_size": 141.5, "mean_absolute_difference_in_changes_between_members_as_percent_of_their_mean_size": 40.9}}}, {"quantity": "heaped less flat, for the whole cluster (positive if flat is lower), in eV", "methods_and_checks": ["Slab DFT in our DFT code, on the lowest flat and heaped clusters that a search with learned potentials and DFT found. Each semilocal method relaxed those, and any hybrid's or VASP's values are single points. A positive binding is a gain. One that breaks or much stretches a bond of the slab counts as reacted, and is used only where no other was found, or where most clusters react. A cluster is heaped if an atom sits on top of others, or stands over 1.2 Å above one and clearly further from the slab, so an upright one counts. Any other is called flat, and can be tilted, puckered or even three-dimensional. Either may be a saddle. This method missed our own marks against measurements. In r²SCAN+rVV10, dimers' binding on metals had a median error of 47% (0.09 eV; always guessing the measured median gives 34%), too strong in 6 of 14, with the right sign in 10 of 11 changes over 0.1 eV. Lone atoms' binding, nearly all on metals, had a median error of 26% (0.53 eV; always guessing the measured median gives 15%), too strong in 21 of 26, with the right sign in 48 of 62 changes over 0.1 eV. Whether the flat cluster of six is the lower gave the observed wetting in 50 of 59 pairs, and wrongly said 'wets' in 9 and 'does not wet' in 0, while guessing that metals alone are wetted gets 50. No nitride, silica or passivated face was among these. The search can miss a form's lowest cluster, and the slab, its mesh or a sheet's cell can be too small. A search of twice the effort from another seed, on 25 random pairs whose surface mostly stays intact, ended over 0.1 eV lower for 8 of 129 structures and as much higher for 1 (by at most 1.2 eV, or 11% of that one's binding against free atoms). It found 6 forms that the first hadn't, and missed 3. With a denser mesh (and a metal one layer thicker) or a wider sheet, the binding per atom of 12 clusters of four against free atoms moved by at most 0.09 eV (2%). Heaped less flat moved by at most 0.11 eV (10% of its mean size), but for one case whose new search missed the lowest heap, by 2.0 eV."], "members": [{"member": "3 atoms", "note": "A reacted structure lies 1.4 eV lower in r²SCAN+rVV10. Its own record lists doubts.", "r²SCAN+rVV10": 0.47, "PBEsol": 0.47, "rev-vdW-DF2": 0.49}, {"member": "4 atoms", "note": "Its flat form's atoms differ in height by 1.4 Å, so that form isn't a level layer. A reacted structure lies 1.2 eV lower in r²SCAN+rVV10. Its own record lists doubts.", "r²SCAN+rVV10": 0.17, "PBEsol": 0.08, "rev-vdW-DF2": 0.21, "HSE06+D3(BJ)": 0.14}], "agreement": {"margin": 0.05, "all methods": {"on_each_member's_sign": {"agree": 2, "disagree": 0}, "on_each_pair's_order": {"agree": 1, "disagree": 0}}, "PBEsol against r²SCAN+rVV10": {"on_each_member's_sign": {"agree": 2, "disagree": 0}, "on_each_pair's_order": {"agree": 1, "disagree": 0}, "mean_difference": -0.045, "mean_absolute_difference_as_percent_of_the_mean_size": 14.1, "mean_absolute_difference_in_changes_between_members_as_percent_of_their_mean_size": 30.0}, "rev-vdW-DF2 against r²SCAN+rVV10": {"on_each_member's_sign": {"agree": 2, "disagree": 0}, "on_each_pair's_order": {"agree": 1, "disagree": 0}, "mean_difference": 0.03, "mean_absolute_difference_as_percent_of_the_mean_size": 9.4, "mean_absolute_difference_in_changes_between_members_as_percent_of_their_mean_size": 6.7}}}]}